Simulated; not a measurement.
{"material": "amorphous Si₉₁Al₉ oxide", "family": "silicate, aluminate and oxynitride glasses", "design": {"Al": 9, "Mg": 0, "Sr": 0, "La": 0, "Y": 0, "Sc": 0, "Ta": 0, "Ti": 0, "nitrogen": 0}, "nominal_atomic_percent": {"Si": 30.8, "Al": 3.05, "O": 66.16}, "method": "One small cell of this glass, which a learned potential quenched from the melt. r²SCAN in the DFT code relaxed the atoms without spin, in a cell whose volume the potential had set, and HSE06 was run on the result. A gap lies between a cell's highest filled and lowest empty levels at Γ, so tail and defect states count. The formation energy is from the elements' crystals and O₂ and N₂ molecules, with no correction. The quench is many orders of magnitude faster than any real melt's, and the glass has no hydrogen or pores, so a deposited film may be denser or lighter. This composition may crystallise or unmix when it is really melted.", "check_against_measurements": "None of these values has been checked against measurements.", "atoms_in_the_cell": {"Al": 4, "O": 54, "Si": 24}, "shows_crystalline_order": false, "formation_energy_ev_per_atom": -2.937, "r2scan_gap_ev": 4.936, "hse06_gap_ev": 6.028, "relaxation": {"converged": true, "steps": 5, "energy_change_ev": -0.057, "largest_force_left_ev_per_angstrom": 0.05}, "structure_from_the_learned_potential": {"cubic_cell_side_angstrom": 10.697, "positions_angstrom": {"Al": [[3.88, 5.331, 0.159], [5.675, 5.781, 5.161], [8.045, 1.647, 1.64], [6.177, 5.593, 1.973]], "O": [[2.454, 5.069, 6.834], [1.654, 1.085, 2.499], [1.882, 1.23, 7.87], [5.548, 4.007, 2.435], [3.231, 2.812, 6.132], [2.094, 0.707, 5.247], [9.519, 7.348, 9.334], [5.087, 6.288, 0.839], [5.003, 6.569, 6.61], [7.054, 8.885, 10.245], [6.393, 1.784, 1.153], [5.129, 7.638, 8.979], [7.712, 5.275, 1.197], [0.434, 5.529, 2.641], [4.771, 3.652, 10.659], [0.657, 7.283, 0.562], [9.552, 4.818, 10.008], [6.62, 8.834, 4.878], [8.853, 0.515, 8.452], [7.057, 8.582, 7.546], [5.323, 2.291, 8.543], [4.294, 4.812, 4.823], [7.283, 5.205, 5.509], [9.01, 2.92, 1.031], [9.089, 8.377, 1.094], [5.539, 10.331, 8.811], [8.678, 9.98, 6.123], [6.103, 6.703, 3.48], [2.453, 1.288, 10.535], [1.721, 4.296, 4.49], [8.654, 7.419, 5.776], [4.212, 0.575, 6.828], [10.241, 3.098, 3.824], [3.44, 5.714, 9.041], [10.498, 9.631, 10.02], [10.483, 0.447, 4.139], [1.895, 3.493, 9.071], [8.25, 1.416, 3.334], [5.727, 4.952, 8.527], [2.317, 5.228, 0.823], [3.942, 1.903, 1.842], [6.874, 9.121, 2.221], [9.134, 1.807, 5.919], [3.164, 9.958, 1.423], [7.344, 3.503, 9.858], [0.037, 1.553, 9.81], [2.486, 7.37, 2.328], [9.971, 5.354, 5.004], [9.08, 5.463, 7.48], [6.829, 0.982, 6.903], [0.776, 5.842, 8.596], [4.477, 8.786, 3.35], [1.859, 9.45, 3.639], [8.533, 0.167, 0.509]], "Si": [[0.22, 4.57, 3.955], [2.071, 4.95, 8.377], [1.45, 6.317, 1.622], [7.797, 9.293, 0.893], [8.419, 0.692, 6.872], [2.817, 1.323, 6.527], [4.856, 6.277, 8.161], [2.966, 4.268, 5.499], [5.208, 2.798, 1.458], [9.677, 0.328, 9.839], [6.195, 8.855, 8.88], [8.71, 5.798, 5.922], [1.562, 1.902, 9.326], [9.49, 1.731, 4.298], [2.801, 0.864, 1.362], [7.729, 8.686, 6.069], [10.169, 8.123, 10.599], [1.349, 0.269, 3.885], [6.033, 8.385, 3.436], [5.846, 3.568, 9.342], [8.408, 4.173, 0.25], [9.867, 5.844, 8.827], [5.485, 0.867, 7.766], [3.009, 8.86, 2.652]]}}, "structure_relaxed_by_dft": {"cubic_cell_side_angstrom": 10.697, "positions_angstrom": {"Al": [[3.886, 5.354, 0.179], [5.678, 5.741, 5.153], [8.044, 1.659, 1.639], [6.19, 5.602, 1.953]], "O": [[2.491, 5.098, 6.844], [1.662, 1.095, 2.523], [1.888, 1.222, 7.894], [5.57, 4.024, 2.435], [3.229, 2.826, 6.164], [2.093, 0.727, 5.266], [9.516, 7.33, 9.318], [5.071, 6.326, 0.869], [5.035, 6.556, 6.603], [7.044, 8.875, 10.23], [6.395, 1.792, 1.153], [5.121, 7.638, 8.966], [7.713, 5.291, 1.163], [0.436, 5.526, 2.645], [4.793, 3.683, 10.685], [0.637, 7.264, 0.555], [9.576, 4.801, 10.003], [6.611, 8.836, 4.871], [8.858, 0.495, 8.431], [7.045, 8.59, 7.534], [5.319, 2.289, 8.564], [4.278, 4.803, 4.805], [7.283, 5.172, 5.5], [9.015, 2.933, 1.048], [9.07, 8.348, 1.075], [5.536, 10.335, 8.815], [8.667, 9.983, 6.097], [6.119, 6.697, 3.478], [2.45, 1.313, 10.554], [1.701, 4.29, 4.52], [8.632, 7.41, 5.773], [4.212, 0.575, 6.842], [10.233, 3.095, 3.812], [3.446, 5.718, 9.062], [10.481, 9.614, 10.009], [10.494, 0.442, 4.146], [1.888, 3.495, 9.07], [8.259, 1.396, 3.324], [5.733, 4.953, 8.537], [2.313, 5.233, 0.825], [3.944, 1.922, 1.866], [6.872, 9.111, 2.204], [9.125, 1.804, 5.91], [3.165, 9.984, 1.433], [7.354, 3.495, 9.863], [0.029, 1.539, 9.802], [2.479, 7.385, 2.304], [9.959, 5.351, 5.001], [9.074, 5.456, 7.47], [6.825, 0.987, 6.899], [0.779, 5.837, 8.59], [4.48, 8.769, 3.326], [1.891, 9.459, 3.659], [8.525, 0.166, 0.497]], "Si": [[0.213, 4.565, 3.962], [2.083, 4.957, 8.382], [1.442, 6.317, 1.625], [7.787, 9.284, 0.878], [8.412, 0.687, 6.852], [2.819, 1.334, 6.547], [4.863, 6.267, 8.149], [2.962, 4.276, 5.511], [5.221, 2.809, 1.48], [9.673, 0.31, 9.817], [6.179, 8.857, 8.864], [8.703, 5.791, 5.914], [1.562, 1.904, 9.335], [9.495, 1.722, 4.29], [2.803, 0.888, 1.386], [7.719, 8.685, 6.061], [10.152, 8.104, 10.586], [1.364, 0.272, 3.905], [6.034, 8.373, 3.432], [5.855, 3.573, 9.363], [8.416, 4.177, 0.245], [9.872, 5.828, 8.813], [5.483, 0.877, 7.778], [3.009, 8.869, 2.642]]}}, "run_times": ["a learned potential's quench at 7 K/ps in LAMMPS, 4 melts to a run, 4 runs (399 atoms): 4,664 to 4,753 s each on 4 vCPUs (AMD EPYC).", "a learned potential's quench of 6 small cells in LAMMPS (80 atoms): 244 s on 4 vCPUs (AMD EPYC).", "r²SCAN relaxation, 6 runs (80 to 82 atoms): 20 to 65 s each on 16 vCPUs (AMD EPYC, Intel Xeon).", "r²SCAN single point, 6 runs (80 to 82 atoms): 7 to 20 s each on 16 vCPUs (AMD EPYC, Intel Xeon).", "HSE06 single point, 6 runs (80 to 82 atoms): 13 to 41 s each on 16 vCPUs (AMD EPYC, Intel Xeon)."]}